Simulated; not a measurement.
{"material": "Pnma BeAl₂O₄(101) on Fd-3m Si(100)", "family": "junctions of semiconductors and insulators", "design": {"substrate": "Si", "film": "BeAl2O4", "fit": 1}, "method": "One abrupt interface between two stoichiometric slabs in vacuum, at 0 K, with the film strained to the substrate. Indices are on the axes of each space group's standard setting. Each crystal was relaxed beforehand in r²SCAN+rVV10 in VASP. The learned potential PET-MAD ranked its faces and endings, and with D3 chose the arrangement, and but for magnetic metals and some other magnets set the film's thinning and inner displacements and each slab's far face, which DFT holds as they are. r²SCAN+rVV10 in our DFT code (PAW, 480 eV, dipole correction) relaxed up to 6 Å on each side of the interface, and the same atoms of each slab alone, for up to three pairs of endings. The values are those of the pair with the highest work of separation less the cost of its two cuts, which is the potential's less what the bare slabs gain in DFT. Band edges are those of the unstrained bulk crystals in HSE06, plus any spin–orbit shift from r²SCAN in VASP, lined up by the atoms' potentials in each slab's middle, and followed to the interface along any field there.", "check_against_measurements": {"summary": "The valence offsets were compared with published measurements on 103 pairs, whatever face was measured, and the conduction offsets on 40, many of them derived from measured gaps. They were 0.91 and 0.93 eV off (root mean square). Half of the valence offsets were within 0.38 eV, but 19 missed by over 1 eV, and the worst by 3.9 eV. Sorted afterwards, those with a face that is said to be made neutral by a partly filled plane, or with a warning of a field, did no better than predicting no change, and those with a gap of over 6 eV were about 1.2 eV off. The work and the dipole are unchecked. About a fifth of the library was added after this comparison: most of its magnets, ordered alloys and semimetals, every crystal of over 24 atoms, and those with Pr, Nd or a noble gas.", "properties": {"valence offset": {"bar": "missed, with a mean error in a change of 0.92 eV, against a bar of 0.35 and 1.76 for predicting no change", "least_change_taken_as_resolved": "0.95 eV"}, "conduction offset": {"bar": "missed, with a mean error in a change of 0.70 eV, against a bar of 0.35 and 1.42 for predicting no change", "least_change_taken_as_resolved": "0.95 eV"}}}, "known_limit": "Our DFT code often warns that a k-mesh, which is shifted off Γ, lacks the crystal's symmetry. For 107 bulk crystals with that warning, the HSE06 gaps were within 0.1 eV of VASP's. Its effect on the slabs is untested.", "warnings": ["Only those faces of BeAl₂O₄ that have small cells were tried, so it may have one of lower energy.", "Nothing tests how far the two crystals would react in time, or whether this interface could be grown. Other faces, endings or oxygen contents can give very different values."], "caution": "Some of these results are doubtful; see the notes after them.", "substrate": {"formula": "Si", "space_group": "Fd-3m", "lattice_lengths_A": [5.431, 5.431, 5.431], "face": "(100)", "cells_in_the_ending": 1, "outer_planes_before_relaxing": "Si, Si at 1.4 Å, Si at 2.7 Å", "hse06_gap_eV": 1.12, "r2scan_rvv10_gap_without_spin_orbit_coupling_eV": 0.72, "spin_orbit_coupling_included": false, "bare_ionisation_energy_eV": 5.26, "bare_electron_affinity_eV": 4.14}, "film": {"formula": "BeAl2O4", "space_group": "Pnma", "lattice_lengths_A": [9.377, 5.46, 4.415], "face": "(101)", "cells_in_the_ending": 1, "outer_planes_before_relaxing": "Be, O₂ at 0.4 Å, BeAl₂O₂ at 0.9 Å, O₂ at 1.5 Å (the cut goes through a plane of Be₂O₂, and leaves it partly filled, with Be)", "on_the_relaxed_bare_face": "each element's outermost atom lies at a depth of 0.0 Å for Be, 0.3 Å for O and 1.1 Å for Al", "note": "The lattice lengths are the unstrained crystal's, and the bare levels the strained film's.", "hse06_gap_eV": 8.41, "r2scan_rvv10_gap_without_spin_orbit_coupling_eV": 7.38, "spin_orbit_coupling_included": false, "bare_ionisation_energy_eV": 8.01, "bare_electron_affinity_eV": -0.39}, "fit": "1 cell of BeAl₂O₄(101) on 4 of Si(100), with [010] along [001], in 59.0 Å² and 216 atoms; the film is strained by +4.8% and −0.5% in the plane and −0.9% along its normal", "values": {"valence_offset_eV": -4.23, "conduction_offset_eV": 3.06, "work_of_separation_J_per_m2": 1.56, "shortest_distance_across_A": 1.69, "interface_dipole_eV": -1.48, "alignment": "straddling (type I), with the lower conduction edge in Si and the higher valence edge in Si"}, "standard_errors": {}, "definitions": {"valence_offset_eV": "The film's valence edge less the substrate's.", "conduction_offset_eV": "The film's conduction edge less the substrate's.", "work_of_separation_J_per_m2": "The energy to part the interface into two relaxed slabs, with the film still strained.", "shortest_distance_across_A": "The shortest distance between an atom of the substrate and one of the film.", "interface_dipole_eV": "How far joining raises the film's levels against the substrate's, from where a common vacuum level puts them."}, "search": ["the learned potential PET-MAD, with D3's dispersion, relaxed 32 placings, and has a work of separation of 1.60 J/m² for this one", "Si ends, before relaxing and in one cell of its face, in Si, Si at 1.4 Å, Si at 2.7 Å", "BeAl₂O₄ ends, before relaxing and in one cell of its face, in Be, O₂ at 0.4 Å, BeAl₂O₂ at 0.9 Å, O₂ at 1.5 Å (the cut goes through a plane of Be₂O₂, and leaves it partly filled, with Be)", "the far face of Si, away from the interface, is capped with hydrogen, which the count of atoms includes"], "other_endings": [], "bonding": "shortest distance across 1.69 Å (O–Si, the film's atom first); contacts within 1.17 times their covalent radii and 0.7 Å of both atoms' shortest: O–Si 5.1 per nm² at 1.69–1.80 Å, Al–Si 3.4 per nm² at 2.39 Å", "structure": {"cell_A": [[3.84, 3.84, 0.0], [-7.681, 7.681, 0.0], [0.0, 0.0, 57.6]], "symbols": "Si Si Si Si Si Si Si Si Si Si Si Si Si Si Si Si Si H H Si Si Si Si Si Si Si Si Si Si Si Si Si Si Si Si Si H H Si Si Si Si Si Si Si Si Si Si Si Si Si Si Si Si Si H H Si Si Si Si Si Si Si Si Si Si Si Si Si Si Si Si Si H H Be O O Be O O Al Al O O O O Al Al Al Al O O O O Al Al O O Be O O Be Be O O Be O O Al Al O O O O Al Al Al Al O O O O Al Al O O Be O O Be Be O O Be O O Al Al O O O O Al Al Al Al O O O O Al Al O O Be O O Be Be O O Be O O Al Al O O O O Al Al Al Al O O O O Al Al O O Be O O Be Be O O Be O O Al Al O O O O Al Al Al Al O O O O Al Al O O Be O O Be", "substrate_atoms": 76, "positions_from_the_learned_potential_A": [[-1.92, 6.06, 8.26], [-3.84, 5.74, 9.55], [0.0, 7.66, 10.91], [-1.92, 3.84, 12.26], [-1.92, 5.76, 13.62], [-3.84, 5.76, 14.97], [-3.84, 3.84, 16.33], [-1.92, 3.84, 17.69], [-1.92, 5.76, 19.05], [-3.84, 5.76, 20.41], [-3.84, 3.84, 21.76], [-1.92, 3.84, 23.12], [-1.92, 5.76, 24.48], [-3.83, 5.77, 25.85], [0.01, 7.64, 27.15], [-2.04, 3.76, 28.65], [-2.44, 5.8, 29.86], [-1.93, 7.53, 8.04], [-1.92, 5.5, 6.89], [-5.76, 6.06, 8.26], [-3.84, 9.58, 9.55], [-3.84, 7.66, 10.91], [-1.92, 7.68, 12.26], [-5.76, 5.76, 13.62], [-3.84, 9.6, 14.97], [-3.84, 7.68, 16.33], [-1.92, 7.68, 17.69], [-5.76, 5.76, 19.05], [-3.84, 9.6, 20.41], [-3.84, 7.68, 21.76], [-1.92, 7.68, 23.12], [-5.76, 5.76, 24.48], [-3.82, 9.65, 25.83], [-3.74, 7.75, 27.17], [-1.83, 7.7, 28.59], [-4.95, 5.81, 29.75], [-5.77, 7.53, 8.04], [-1.92, 9.34, 6.89], [1.92, 2.22, 8.26], [-0.0, 1.9, 9.55], [-3.84, 11.5, 10.91], [-5.76, 7.68, 12.26], [-5.76, 9.6, 13.62], [0.0, 1.92, 14.97], [0.0, 0.0, 16.33], [-5.76, 7.68, 17.69], [-5.76, 9.6, 19.05], [0.0, 1.92, 20.41], [-7.68, 7.68, 21.76], [-5.76, 7.68, 23.12], [-5.76, 9.6, 24.48], [-0.02, 1.89, 25.84], [-7.64, 7.68, 27.27], [-5.59, 7.75, 28.59], [1.97, 2.06, 29.97], [1.91, 3.69, 8.04], [-5.76, 9.34, 6.89], [-1.92, 2.22, 8.26], [-0.0, 5.74, 9.55], [0.0, 3.82, 10.91], [1.92, 3.84, 12.26], [1.92, 5.76, 13.62], [0.0, 5.76, 14.97], [0.0, 3.84, 16.33], [1.92, 3.84, 17.69], [-1.92, 1.92, 19.05], [0.0, 5.76, 20.41], [0.0, 3.84, 21.76], [1.92, 3.84, 23.12], [1.92, 5.76, 24.48], [-0.02, 5.72, 25.82], [-0.13, 3.79, 27.19], [1.8, 3.83, 28.45], [1.33, 5.59, 29.82], [-1.93, 3.69, 8.04], [1.92, 5.5, 6.89], [-3.29, 7.42, 50.71], [-1.82, 7.67, 50.39], [-3.54, 5.96, 50.39], [-2.54, 2.84, 50.01], [-1.45, 1.75, 50.07], [0.97, 3.17, 49.99], [-5.47, 9.61, 49.47], [-1.79, 5.93, 49.66], [-4.22, 8.35, 49.74], [-6.14, 6.43, 49.19], [0.06, 6.04, 49.26], [-1.9, 4.08, 49.26], [-2.36, 8.52, 48.81], [1.47, 4.58, 48.88], [-0.44, 2.67, 48.88], [-4.38, 6.5, 48.82], [2.81, 3.17, 48.31], [0.97, 1.33, 48.31], [-2.58, 6.72, 48.2], [-4.49, 4.79, 47.98], [-6.94, 7.23, 47.69], [-3.16, 3.46, 47.66], [-1.74, 2.04, 47.6], [0.43, 3.71, 47.51], [1.6, 2.54, 47.31], [-3.01, 9.16, 47.07], [-5.03, 7.14, 47.07], [-2.02, 6.16, 46.86], [-5.25, 5.54, 46.68], [-0.41, 6.34, 46.49], [-2.2, 4.55, 46.49], [-1.23, 1.53, 46.18], [-0.0, 0.3, 46.09], [-5.55, 9.69, 45.97], [-4.08, 8.21, 45.87], [-0.25, 4.39, 45.87], [-2.73, 6.87, 45.56], [-4.74, 5.04, 45.28], [1.51, 4.66, 45.16], [-0.52, 2.63, 45.16], [-1.01, 7.06, 44.8], [2.83, 3.22, 44.8], [0.91, 1.3, 44.8], [-2.93, 5.14, 44.8], [-3.52, 9.46, 44.43], [-5.33, 7.66, 44.43], [-1.11, 5.24, 44.32], [-3.12, 3.42, 44.04], [-5.6, 5.89, 43.74], [-1.77, 2.07, 43.72], [-0.32, 0.61, 43.6], [1.83, 2.3, 43.5], [-4.63, 8.77, 43.44], [-1.61, 7.78, 43.12], [-3.64, 5.75, 43.12], [-0.59, 4.73, 42.93], [-3.87, 4.16, 42.7], [0.99, 4.95, 42.51], [-0.82, 3.15, 42.51], [-7.51, 7.8, 42.2], [-6.29, 6.59, 42.14], [-4.14, 8.28, 42.04], [-2.69, 6.83, 41.91], [1.14, 3.0, 41.89], [-1.34, 5.47, 41.6], [-3.35, 3.65, 41.32], [2.9, 3.27, 41.21], [0.87, 1.23, 41.21], [0.39, 5.67, 40.84], [-3.45, 9.51, 40.84], [-5.37, 7.59, 40.84], [-1.53, 3.75, 40.84], [-2.13, 8.07, 40.47], [-3.93, 6.26, 40.47], [0.29, 3.85, 40.36], [-1.73, 2.03, 40.08], [-4.21, 4.5, 39.79], [-0.38, 0.67, 39.77], [-6.6, 6.9, 39.64], [-4.46, 8.59, 39.54], [-3.23, 7.38, 39.48], [-0.22, 6.39, 39.17], [-2.25, 4.35, 39.17], [0.8, 3.33, 38.97], [-2.47, 2.77, 38.75], [2.39, 3.56, 38.55], [0.58, 1.75, 38.55], [-6.12, 6.41, 38.24], [-4.9, 5.2, 38.18], [-2.75, 6.89, 38.08], [-1.3, 5.43, 37.95], [-5.15, 9.28, 37.93], [0.06, 4.08, 37.64], [-1.96, 2.25, 37.36], [-3.39, 9.56, 37.25], [-5.42, 7.52, 37.25], [1.78, 4.28, 36.88], [-2.06, 8.12, 36.88], [-3.98, 6.2, 36.88], [-0.14, 2.36, 36.88], [-0.73, 6.67, 36.51], [-2.54, 4.87, 36.51], [1.68, 2.46, 36.4], [-0.34, 0.63, 36.12], [-2.81, 3.11, 35.86], [-6.67, 6.97, 35.85], [-5.2, 5.5, 35.7], [-3.06, 7.2, 35.59], [-1.85, 5.97, 35.52], [1.2, 4.97, 35.19], [-0.84, 2.93, 35.15], [-5.47, 9.63, 35.03], [-1.05, 1.34, 34.76], [-3.9, 9.87, 34.64], [-5.74, 8.06, 34.66], [-4.65, 4.98, 34.36], [-3.48, 3.79, 34.27], [-1.39, 5.5, 34.08], [0.13, 4.03, 33.98], [-3.75, 7.88, 33.99], [1.48, 2.69, 33.6], [-0.57, 0.84, 33.23], [-1.98, 8.14, 33.34], [-3.99, 6.11, 33.34], [-4.41, 10.41, 32.9], [-0.68, 6.76, 32.95], [-2.59, 4.77, 32.88], [-6.32, 8.59, 32.95], [0.63, 5.36, 32.66], [-1.03, 3.56, 32.43], [-4.55, 8.65, 32.55], [-6.52, 6.86, 32.32], [-1.51, 1.88, 31.99], [-5.21, 5.53, 32.09], [-3.85, 4.11, 31.8], [-1.73, 5.78, 31.49], [-0.32, 4.82, 31.43], [-4.64, 10.61, 30.92], [0.88, 1.34, 31.06], [-7.03, 7.41, 30.87]], "relaxed_positions_A": [[-1.92, 6.06, 8.26], [-3.84, 5.74, 9.55], [0.0, 7.66, 10.91], [-1.92, 3.84, 12.26], [-1.92, 5.76, 13.62], [-3.84, 5.76, 14.97], [-3.84, 3.84, 16.33], [-1.92, 3.84, 17.69], [-1.92, 5.76, 19.05], [-3.84, 5.76, 20.41], [-3.84, 3.84, 21.76], [-1.92, 3.84, 23.12], [-1.92, 5.76, 24.48], [-3.84, 5.77, 25.85], [0.01, 7.65, 27.15], [-2.04, 3.78, 28.65], [-2.45, 5.82, 29.86], [-1.93, 7.53, 8.04], [-1.92, 5.5, 6.89], [-5.76, 6.06, 8.26], [-3.84, 9.58, 9.55], [-3.84, 7.66, 10.91], [-1.92, 7.68, 12.26], [-5.76, 5.76, 13.62], [-3.84, 9.6, 14.97], [-3.84, 7.68, 16.33], [-1.92, 7.68, 17.69], [-5.76, 5.76, 19.05], [-3.84, 9.6, 20.41], [-3.84, 7.68, 21.76], [-1.92, 7.68, 23.12], [-5.76, 5.76, 24.48], [-3.81, 9.66, 25.83], [-3.73, 7.76, 27.16], [-1.84, 7.73, 28.59], [-4.96, 5.84, 29.74], [-5.77, 7.53, 8.04], [-1.92, 9.34, 6.89], [1.92, 2.22, 8.26], [-0.0, 1.9, 9.55], [-3.84, 11.5, 10.91], [-5.76, 7.68, 12.26], [-5.76, 9.6, 13.62], [0.0, 1.92, 14.97], [0.0, 0.0, 16.33], [-5.76, 7.68, 17.69], [-5.76, 9.6, 19.05], [0.0, 1.92, 20.41], [-7.68, 7.68, 21.76], [-5.76, 7.68, 23.12], [-5.76, 9.6, 24.48], [-0.02, 1.89, 25.85], [-7.66, 7.68, 27.28], [-5.59, 7.79, 28.57], [1.96, 2.05, 29.99], [1.91, 3.69, 8.04], [-5.76, 9.34, 6.89], [-1.92, 2.22, 8.26], [-0.0, 5.74, 9.55], [0.0, 3.82, 10.91], [1.92, 3.84, 12.26], [1.92, 5.76, 13.62], [0.0, 5.76, 14.97], [0.0, 3.84, 16.33], [1.92, 3.84, 17.69], [-1.92, 1.92, 19.05], [0.0, 5.76, 20.41], [0.0, 3.84, 21.76], [1.92, 3.84, 23.12], [1.92, 5.76, 24.48], [-0.01, 5.72, 25.83], [-0.13, 3.8, 27.19], [1.8, 3.84, 28.47], [1.34, 5.61, 29.83], [-1.93, 3.69, 8.04], [1.92, 5.5, 6.89], [-3.27, 7.41, 50.73], [-1.81, 7.67, 50.41], [-3.52, 5.95, 50.41], [-2.53, 2.84, 50.02], [-1.44, 1.74, 50.09], [0.98, 3.16, 50.0], [-5.46, 9.6, 49.49], [-1.77, 5.92, 49.68], [-4.21, 8.35, 49.76], [-6.13, 6.43, 49.21], [0.07, 6.04, 49.28], [-1.89, 4.08, 49.28], [-2.35, 8.51, 48.83], [1.49, 4.57, 48.9], [-0.43, 2.66, 48.9], [-4.37, 6.49, 48.83], [2.82, 3.16, 48.33], [0.98, 1.32, 48.33], [-2.57, 6.71, 48.22], [-4.48, 4.78, 48.0], [-6.92, 7.22, 47.71], [-3.15, 3.45, 47.68], [-1.73, 2.03, 47.62], [0.44, 3.71, 47.53], [1.61, 2.53, 47.33], [-2.99, 9.15, 47.09], [-5.01, 7.13, 47.09], [-2.01, 6.15, 46.87], [-5.24, 5.54, 46.7], [-0.4, 6.33, 46.51], [-2.19, 4.54, 46.51], [-1.22, 1.52, 46.2], [0.01, 0.29, 46.11], [-5.54, 9.68, 45.99], [-4.07, 8.2, 45.89], [-0.24, 4.39, 45.89], [-2.72, 6.86, 45.57], [-4.73, 5.03, 45.3], [1.52, 4.66, 45.18], [-0.51, 2.62, 45.18], [-1.0, 7.06, 44.82], [2.85, 3.22, 44.82], [0.93, 1.29, 44.82], [-2.91, 5.14, 44.82], [-3.51, 9.45, 44.45], [-5.32, 7.65, 44.45], [-1.1, 5.24, 44.34], [-3.11, 3.41, 44.06], [-5.59, 5.89, 43.76], [-1.76, 2.06, 43.74], [-0.31, 0.6, 43.62], [1.84, 2.29, 43.52], [-4.62, 8.76, 43.46], [-1.6, 7.78, 43.14], [-3.63, 5.74, 43.14], [-0.58, 4.72, 42.95], [-3.86, 4.16, 42.72], [1.0, 4.94, 42.53], [-0.8, 3.14, 42.53], [-7.5, 7.8, 42.22], [-6.28, 6.58, 42.16], [-4.13, 8.27, 42.05], [-2.68, 6.82, 41.93], [1.15, 2.99, 41.91], [-1.33, 5.47, 41.62], [-3.34, 3.64, 41.34], [2.91, 3.26, 41.22], [0.88, 1.23, 41.23], [0.4, 5.66, 40.86], [-3.44, 9.5, 40.86], [-5.36, 7.58, 40.86], [-1.52, 3.74, 40.86], [-2.11, 8.06, 40.49], [-3.92, 6.26, 40.49], [0.3, 3.84, 40.38], [-1.72, 2.02, 40.1], [-4.19, 4.49, 39.8], [-0.37, 0.67, 39.78], [-6.59, 6.89, 39.66], [-4.44, 8.58, 39.56], [-3.22, 7.37, 39.5], [-0.21, 6.38, 39.18], [-2.24, 4.34, 39.18], [0.81, 3.32, 38.99], [-2.46, 2.76, 38.77], [2.4, 3.55, 38.57], [0.59, 1.75, 38.57], [-6.11, 6.4, 38.26], [-4.89, 5.19, 38.2], [-2.74, 6.88, 38.1], [-1.28, 5.43, 37.97], [-5.13, 9.28, 37.95], [0.07, 4.07, 37.66], [-1.95, 2.25, 37.38], [-3.37, 9.55, 37.27], [-5.41, 7.51, 37.27], [1.79, 4.27, 36.9], [-2.05, 8.11, 36.9], [-3.97, 6.19, 36.9], [-0.13, 2.35, 36.9], [-0.72, 6.67, 36.53], [-2.53, 4.86, 36.53], [1.69, 2.45, 36.42], [-0.32, 0.62, 36.14], [-2.8, 3.09, 35.85], [-6.66, 6.96, 35.85], [-5.19, 5.49, 35.72], [-3.05, 7.19, 35.61], [-1.84, 5.97, 35.53], [1.21, 4.96, 35.21], [-0.83, 2.93, 35.18], [-5.46, 9.62, 35.03], [-1.04, 1.33, 34.77], [-3.89, 9.86, 34.66], [-5.73, 8.05, 34.68], [-4.65, 4.97, 34.37], [-3.47, 3.77, 34.28], [-1.38, 5.5, 34.1], [0.14, 4.03, 33.98], [-3.74, 7.87, 34.0], [1.48, 2.68, 33.62], [-0.56, 0.84, 33.26], [-1.97, 8.13, 33.36], [-3.98, 6.1, 33.37], [-4.4, 10.4, 32.91], [-0.67, 6.75, 32.95], [-2.57, 4.76, 32.9], [-6.31, 8.58, 32.95], [0.64, 5.35, 32.67], [-1.03, 3.56, 32.47], [-4.54, 8.64, 32.58], [-6.5, 6.84, 32.35], [-1.49, 1.88, 31.99], [-5.19, 5.52, 32.1], [-3.85, 4.12, 31.82], [-1.73, 5.78, 31.51], [-0.31, 4.82, 31.43], [-4.63, 10.59, 30.96], [0.89, 1.32, 31.09], [-7.0, 7.36, 30.88]], "largest_force_eV_per_A": 0.054}, "notes_on_the_results": {"warnings": ["BeAl₂O₄'s bare levels, and so the dipole, are those of its partly filled plane, and may be far from a real surface's. So may the line-up, where the crystals hardly bond."]}, "run_times": ["structure search with the learned potential PET-MAD and D3 (216 atoms): 417 s on 16 vCPUs (Intel Xeon).", "r²SCAN+rVV10 potentials and edges of a bulk crystal in our DFT code, 2 runs (2 to 28 atoms): 4 to 5 s each on 16 vCPUs (AMD EPYC, Intel Xeon).", "HSE06 band edges of a bulk crystal in our DFT code, 2 runs (2 to 28 atoms): 6 to 11 s each on 16 vCPUs (AMD EPYC, Intel Xeon).", "r²SCAN+rVV10 relaxation of a slab in our DFT code, 3 runs (76 to 216 atoms): 79 to 594 s each on 16 vCPUs (AMD EPYC).", "r²SCAN+rVV10 single point of a slab in our DFT code, 3 runs (76 to 216 atoms): 18 to 106 s each on 16 vCPUs (AMD EPYC)."]}